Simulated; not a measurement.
{"series": "Adsorption of the compounds MCl4 on fluorinated monoclinic HfO₂(-111), with 18.3 F per nm²", "what_changes": "the central atom M", "about": "These values are gathered from the members' own records, and the series may have further members that aren't given here. A pair of members is compared in the methods that have both. The methods disagree on it if two put it in opposite orders, each by more than any stated margin, and it's otherwise too close to tell if one is within that margin. Signs are counted likewise. A percentage is null where the mean size is within the margin. Agreement between methods doesn't show that they're right.", "quantities": [{"quantity": "adsorption energy, in eV", "methods_and_checks": ["Plane-wave PAW DFT, with one adsorbate in a periodic slab's cell. A learned potential proposed the poses, r²SCAN+rVV10 relaxed the best, and the other functionals took its lowest structure, which they relaxed again on metals and left as it was elsewhere, so another form may be lower in them. Each value is for the lowest structure found in which the adsorbate stays whole, counted from the clean slab and the free adsorbate, and is negative for binding. A member that reacted in every start, or in effect in its lowest structure, is missing. Reactions weren't searched for and no barrier was calculated, so a member with no remark on a lower product may be only metastable too. Members can also differ in their cell, as each one's coverage shows, and unlike surfaces in their slab's thickness and in how fully they're ended."], "members": [{"member": "SiCl4", "note": "0.8 per nm²; no bond to the surface; counted from a metastable form of the clean slab; its class is unchecked against measurements", "r²SCAN+rVV10": -0.46, "rev-vdW-DF2": -0.35, "RPBE-D3": -0.37, "HSE06-D3": -0.58, "ωB97M-V": -0.5}, {"member": "TiCl4", "note": "0.8 per nm²; Cl bonded to the surface's Hf at 2.46 Å, with 1 Ti–Cl bond much stretched, with 3 Hf–F bonds of the slab opened; counted from a metastable form of the clean slab; its class is unchecked against measurements; its own record has a doubt", "r²SCAN+rVV10": -1.04, "rev-vdW-DF2": -0.67, "RPBE-D3": -0.37, "HSE06-D3": -1.23, "ωB97M-V": -1.1}, {"member": "GeCl4", "note": "0.8 per nm²; no bond to the surface; counted from a metastable form of the clean slab; its class is unchecked against measurements", "r²SCAN+rVV10": -0.49, "rev-vdW-DF2": -0.36, "RPBE-D3": -0.38, "HSE06-D3": -0.61, "ωB97M-V": -0.53}, {"member": "ZrCl4", "note": "0.8 per nm²; Cl bonded to the surface's Hf at 2.49 Å, with 1 Zr–Cl bond much stretched, with 1 Hf–F bond of the slab opened; counted from a metastable form of the clean slab; its class is unchecked against measurements; its own record has a doubt", "r²SCAN+rVV10": -1.06, "rev-vdW-DF2": -0.66, "RPBE-D3": -0.3, "HSE06-D3": -1.15, "ωB97M-V": -1.17}, {"member": "SnCl4", "note": "0.8 per nm²; no bond to the surface; counted from a metastable form of the clean slab; its class is unchecked against measurements", "r²SCAN+rVV10": -0.56, "rev-vdW-DF2": -0.4, "RPBE-D3": -0.42, "HSE06-D3": -0.69, "ωB97M-V": -0.6}, {"member": "HfCl4", "note": "0.8 per nm²; Cl bonded to the surface's Hf at 2.48 Å, with 1 Hf–Cl bond much stretched, with 3 Hf–F bonds of the slab opened; counted from a metastable form of the clean slab; its class is unchecked against measurements; its own record has a doubt", "r²SCAN+rVV10": -1.52, "rev-vdW-DF2": -1.1, "RPBE-D3": -0.78, "HSE06-D3": -1.71, "ωB97M-V": -1.63}], "agreement": {"margin": 0.05, "all methods": {"on_each_member's_sign": {"agree": 6, "disagree": 0}, "on_each_pair's_order": {"agree": 5, "disagree": 4, "too_close_to_tell": 6}}, "rev-vdW-DF2 against r²SCAN+rVV10": {"on_each_member's_sign": {"agree": 6, "disagree": 0}, "on_each_pair's_order": {"agree": 11, "disagree": 0, "too_close_to_tell": 4}, "mean_difference": 0.265, "mean_absolute_difference_as_percent_of_the_mean_size": 31.0, "mean_absolute_difference_in_changes_between_members_as_percent_of_their_mean_size": 34.3}, "RPBE-D3 against r²SCAN+rVV10": {"on_each_member's_sign": {"agree": 6, "disagree": 0}, "on_each_pair's_order": {"agree": 5, "disagree": 3, "too_close_to_tell": 7}, "mean_difference": 0.418, "mean_absolute_difference_as_percent_of_the_mean_size": 48.9, "mean_absolute_difference_in_changes_between_members_as_percent_of_their_mean_size": 77.0}, "HSE06-D3 against r²SCAN+rVV10": {"on_each_member's_sign": {"agree": 6, "disagree": 0}, "on_each_pair's_order": {"agree": 13, "disagree": 0, "too_close_to_tell": 2}, "mean_difference": -0.14, "mean_absolute_difference_as_percent_of_the_mean_size": 16.4, "mean_absolute_difference_in_changes_between_members_as_percent_of_their_mean_size": 9.6}, "ωB97M-V against r²SCAN+rVV10": {"on_each_member's_sign": {"agree": 6, "disagree": 0}, "on_each_pair's_order": {"agree": 13, "disagree": 0, "too_close_to_tell": 2}, "mean_difference": -0.0667, "mean_absolute_difference_as_percent_of_the_mean_size": 7.8, "mean_absolute_difference_in_changes_between_members_as_percent_of_their_mean_size": 7.7}}}]}